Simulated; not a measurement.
{"formula": "HfGe(BO3)2", "space_group": "R-3", "property": "effective masses", "method": {"name": "r²SCAN without spin–orbit coupling or phonons, as the bare bands' conductivity masses, averaged over each edge's carriers at 300 K", "program": "The DFT code and BoltzTraP2 26.3.1", "known_error": "In our tests against HSE06 with spin–orbit coupling, r²SCAN's mean masses were 8% off for the electrons of 12 semiconductors and 13% off for the holes of nine, which were mostly too light."}, "notes": ["A carrier's mass is the harmonic mean over directions.", "The distance to the next band is the least at one k-point, among the states within 0.1 eV of the edge.", "Coordinates of k are in the reciprocal axes of the conventional cell.", "The remaining notes are on the crystal's structure and ground state.", "The gap in r²SCAN is typically 20 to 30% too narrow, by our tests."], "structure": {"cell": {"a": 4.923, "c": 15.9}, "sites": [["Ge", "3a", 0, 0, 0], ["Hf", "3b", 0, 0, 0.5], ["B", "6c", 0, 0, 0.2444], ["O", "18f", 0.0383, 0.4058, 0.9108]], "relaxed_in": "r²SCAN", "starting_structure": "a guess, made by putting other elements into a known structure and scaling its cell"}, "values": {"electron_mass_mₑ": 1.1, "electron_masses_by_direction_mₑ": {"in the ab plane": 1.1, "along c": 1.1}, "electron_density_of_states_mass_mₑ": 2.7, "effective_density_of_conduction_states_at_300_K_per_cm3": 1.1e+20, "conduction_bottom_at": "zone-boundary point k = (0.5, 0, 0.5)", "distance_to_the_next_conduction_band_eV": 0.36, "hole_mass_mₑ": 1.7, "hole_masses_by_direction_mₑ": {"in the ab plane": 1.6, "along c": 2.0}, "hole_density_of_states_mass_mₑ": 5.5, "effective_density_of_valence_states_at_300_K_per_cm3": 3.2e+20, "valence_top_at": "near k = (0.22, 0.13, 0.56)", "distance_to_the_next_valence_band_eV": 1.26}, "ground_state": {"method": "r²SCAN", "program": "dft", "energy_above_hull_meV_per_atom": 149, "magnetic_order": "none"}, "run_times": {"this_property": ["r²SCAN single point with band energies, 2 runs (10 atoms, 98 k-points): 5 s (bands at 1 k-point) and 12 s (bands at 114 k-points) on 4 vCPUs (AMD EPYC).", "r²SCAN single point with band energies, 4 runs (10 atoms, 98 k-points): from 10 s (bands at 297 k-points) to 16 s (bands at 320 k-points) on 16 vCPUs (AMD EPYC), summing to 49 s.", "BoltzTraP2, band interpolation and Boltzmann transport (10 atoms, 3 bands, 641 irreducible k-points): 14 s on 4 vCPUs (AMD EPYC).", "Together these used 15 vCPU-minutes."]}}